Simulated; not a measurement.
{"formula": "PtSiS", "space_group": "P2_13", "property": "Bader charges", "method": {"name": "r²SCAN, with Bader's analysis of the density", "program": "our DFT code", "known_error": "In our tests on over 100 crystals, our DFT code's and VASP's mean charges of an element differed by 0.01 e in the median, and by about 0.3 e at most, in perchlorates, where our DFT code's match a calculation with all the electrons."}, "notes": ["A Bader charge is not an oxidation state: in a salt it's usually smaller, and in an alloy it also counts how the atoms share the space.", "Our own script averages the atoms' charges, and gives any maximum of the density on a bond between two like atoms of a non-metal or metalloid to those atoms.", "The values leave out spin–orbit coupling.", "The remaining notes are on the crystal's structure and ground state.", "The gap in r²SCAN is typically 20 to 30% too narrow, by our tests."], "values": {"mean_charges_e": {"Pt": -1.02, "Si": 1.83, "S": -0.82}, "mean_basin_volumes_Å3": {"Pt": 21.5, "Si": 9.1, "S": 18.4}}, "structure": {"cell": {"a": 5.808}, "sites": [["Pt", "4a", 0.2597, 0.2597, 0.2597], ["Si", "4a", 0.8574, 0.8574, 0.8574], ["S", "4a", 0.6374, 0.6374, 0.6374]], "relaxed_in": "r²SCAN", "starting_structure": "a guess, made by putting other elements into another crystal's structure, and relaxing or resizing it with learned potentials"}, "ground_state": {"method": "r²SCAN", "program": "our DFT code", "energy_above_hull_meV_per_atom": 36, "magnetic_order": "none"}, "notes_on_the_results": {"notes": ["The remaining notes are on the crystal's structure and ground state.", "The crystal lies 36 meV per atom above another structure of this formula, one built by analogy with a form of PtGeS, in space group Pca2_1."]}, "run_times": {"this_property": ["Our DFT code, r²SCAN single point with Bader charges (12 atoms, 250 k-points): 19 s on 4 vCPUs (AMD EPYC)."]}}